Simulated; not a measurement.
{"formula": "Ca4AsAt5", "space_group": "C2/m", "property": "Bader charges", "method": {"name": "r²SCAN+rVV10, with Bader's analysis of the density", "program": "our DFT code", "known_error": "In our tests on over 100 crystals, our DFT code's and VASP's mean charges of an element differed by 0.01 e in the median, and by about 0.3 e at most, in perchlorates, where our DFT code's match a calculation with all the electrons."}, "notes": ["A Bader charge is not an oxidation state: in a salt it's usually smaller, and in an alloy it also counts how the atoms share the space.", "Our own script averages the atoms' charges, and gives any maximum of the density on a bond between two like atoms of a non-metal or metalloid to those atoms.", "The values leave out spin–orbit coupling.", "The remaining notes are on the crystal's structure and ground state.", "Nearly all the compounds of At from which the hull is built are copies of like elements' compounds, so a missing competing phase is likelier than usual.", "Spin–orbit coupling, left out unless a result names it, is strong in At. In our r²SCAN tests it raised four astatides' formation energies by 0.2 eV per At atom, lowered KAtF₄'s by as much, and narrowed the astatides' gaps by up to 0.9 eV.", "The gap in r²SCAN+rVV10 is typically 20 to 30% too narrow, by our tests.", "With spin–orbit coupling a gap in r²SCAN+rVV10 is usually too narrow, so it needn't be nearer the real one than the gap without."], "structure": {"cell": {"a": 19.652, "b": 4.441, "c": 8.916, "beta": 103.41}, "sites": [["Ca", "4i", 0.1521, 0, 0.0801], ["Ca", "4i", 0.4976, 0, 0.7796], ["As", "2a", 0, 0, 0], ["At", "2c", 0, 0, 0.5], ["At", "4i", 0.3299, 0, 0.6565], ["At", "4i", 0.3303, 0, 0.175]], "relaxed_in": "r²SCAN+rVV10", "starting_structure": "a guess, made by putting other elements into another crystal's structure, with its cell estimated from like compounds, by learned potentials and a fit to DFT's volumes"}, "values": {"mean_charges_e": {"Ca": 1.47, "As": -2.05, "At": -0.76}, "mean_basin_volumes_Å3": {"Ca": 15.0, "As": 44.3, "At": 54.6}}, "ground_state": {"method": "r²SCAN+rVV10", "program": "our DFT code", "energy_above_hull_meV_per_atom": 10, "magnetic_order": "none"}, "run_times": {"this_property": ["Our DFT code, r²SCAN+rVV10 single point with Bader charges (10 atoms, 120 k-points): 14 s on 16 vCPUs (Intel Xeon)."]}}